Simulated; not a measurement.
{"series": "Adsorption of Ru(EtCp)2 on rutile TiO₂(110)", "what_changes": "how the surface is ended", "about": "These values are gathered from the members' own records, and the series may have further members that aren't given here. A pair of members is compared in the methods that have both. The methods disagree on it if two put it in opposite orders, each by more than any stated margin, and it's otherwise too close to tell if one is within that margin. Signs are counted likewise. A percentage is null where the mean size is within the margin. Agreement between methods doesn't show that they're right.", "quantities": [{"quantity": "adsorption energy, in eV", "methods_and_checks": ["Plane-wave PAW DFT, with one adsorbate in a periodic slab's cell. A learned potential proposed the poses, r²SCAN+rVV10 relaxed the best, and the other functionals took its lowest structure, which they relaxed again on metals and left as it was elsewhere, so another form may be lower in them. Each value is for the lowest structure found in which the adsorbate stays whole, counted from the clean slab and the free adsorbate, and is negative for binding. A member that reacted in every start, or in effect in its lowest structure, is missing. Reactions weren't searched for and no barrier was calculated, so a member with no remark on a lower product may be only metastable too. Members can also differ in their cell, as each one's coverage shows, and unlike surfaces in their slab's thickness and in how fully they're ended."], "members": [{"member": "bare rutile TiO₂(110)", "note": "0.9 per nm²; C bonded to the surface's Ti at 2.73 Å; its class is unchecked against measurements", "r²SCAN+rVV10": -1.21, "rev-vdW-DF2": -0.99, "RPBE-D3": -1.15, "HSE06-D3": -1.43, "ωB97M-V": -1.27}, {"member": "chlorinated rutile TiO₂(110), with 2.6 terminal Cl and 2.6 bridging Cl per nm²", "note": "0.9 per nm²; no bond to the surface; its class is unchecked against measurements; its own record has a doubt", "r²SCAN+rVV10": -1.14, "rev-vdW-DF2": -1.03, "RPBE-D3": -1.14, "HSE06-D3": -1.19}, {"member": "fluorinated rutile TiO₂(110), with 5.2 terminal F and 5.2 bridging F per nm²", "note": "0.9 per nm²; no bond to the surface; counted from a metastable form of the clean slab; its class is unchecked against measurements; its own record has a doubt", "r²SCAN+rVV10": -1.42, "rev-vdW-DF2": -1.24, "RPBE-D3": -1.38, "HSE06-D3": -1.17}], "agreement": {"margin": 0.05, "all methods": {"on_each_member's_sign": {"agree": 3, "disagree": 0}, "on_each_pair's_order": {"agree": 0, "disagree": 1, "too_close_to_tell": 2}}, "rev-vdW-DF2 against r²SCAN+rVV10": {"on_each_member's_sign": {"agree": 3, "disagree": 0}, "on_each_pair's_order": {"agree": 2, "disagree": 0, "too_close_to_tell": 1}, "mean_difference": 0.17, "mean_absolute_difference_as_percent_of_the_mean_size": 13.5, "mean_absolute_difference_in_changes_between_members_as_percent_of_their_mean_size": 39.3}, "RPBE-D3 against r²SCAN+rVV10": {"on_each_member's_sign": {"agree": 3, "disagree": 0}, "on_each_pair's_order": {"agree": 2, "disagree": 0, "too_close_to_tell": 1}, "mean_difference": 0.0333, "mean_absolute_difference_as_percent_of_the_mean_size": 2.7, "mean_absolute_difference_in_changes_between_members_as_percent_of_their_mean_size": 21.4}, "HSE06-D3 against r²SCAN+rVV10": {"on_each_member's_sign": {"agree": 3, "disagree": 0}, "on_each_pair's_order": {"agree": 1, "disagree": 1, "too_close_to_tell": 1}, "mean_difference": -0.00667, "mean_absolute_difference_as_percent_of_the_mean_size": 13.8, "mean_absolute_difference_in_changes_between_members_as_percent_of_their_mean_size": 167.9}}}]}